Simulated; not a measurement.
{"series": "Adsorption of the compounds M(NMe2)4 on bare wurtzite ZnO(10-10)", "what_changes": "the central atom M", "about": "These values are gathered from the members' own records, and the series may have further members that aren't given here. A pair of members is compared in the methods that have both. The methods disagree on it if two put it in opposite orders, each by more than any stated margin, and it's otherwise too close to tell if one is within that margin. Signs are counted likewise. A percentage is null where the mean size is within the margin. Agreement between methods doesn't show that they're right.", "quantities": [{"quantity": "adsorption energy, in eV", "methods_and_checks": ["Plane-wave PAW DFT, with one adsorbate in a periodic slab's cell. A learned potential proposed the poses, r²SCAN+rVV10 relaxed the best, and the other functionals took its lowest structure, which they relaxed again on metals and left as it was elsewhere, so another form may be lower in them. Each value is for the lowest structure found in which the adsorbate stays whole, counted from the clean slab and the free adsorbate, and is negative for binding. A member that reacted in every start, or in effect in its lowest structure, is missing. Reactions weren't searched for and no barrier was calculated, so a member with no remark on a lower product may be only metastable too. Members can also differ in their cell, as each one's coverage shows, and unlike surfaces in their slab's thickness and in how fully they're ended."], "members": [{"member": "Zr(NMe2)4", "note": "0.5 per nm²; Zr bonded to the surface's O at 2.18 Å; its class is unchecked against measurements", "r²SCAN+rVV10": -4.18, "rev-vdW-DF2": -3.49, "RPBE-D3": -3.85, "HSE06-D3": -3.99, "ωB97M-V": -4.32}, {"member": "Sn(NMe2)4", "note": "0.7 per nm²; Sn bonded to the surface's O at 2.09 Å; its class is unchecked against measurements", "r²SCAN+rVV10": -3.6, "rev-vdW-DF2": -3.04, "RPBE-D3": -3.5, "HSE06-D3": -3.51, "ωB97M-V": -3.59}, {"member": "Hf(NMe2)4", "note": "0.5 per nm²; Hf bonded to the surface's O at 2.17 Å; its class is unchecked against measurements", "r²SCAN+rVV10": -4.02, "rev-vdW-DF2": -3.34, "RPBE-D3": -3.72, "HSE06-D3": -3.86, "ωB97M-V": -4.22}], "agreement": {"margin": 0.05, "all methods": {"on_each_member's_sign": {"agree": 3, "disagree": 0}, "on_each_pair's_order": {"agree": 3, "disagree": 0}}, "rev-vdW-DF2 against r²SCAN+rVV10": {"on_each_member's_sign": {"agree": 3, "disagree": 0}, "on_each_pair's_order": {"agree": 3, "disagree": 0}, "mean_difference": 0.643, "mean_absolute_difference_as_percent_of_the_mean_size": 16.4, "mean_absolute_difference_in_changes_between_members_as_percent_of_their_mean_size": 22.4}, "RPBE-D3 against r²SCAN+rVV10": {"on_each_member's_sign": {"agree": 3, "disagree": 0}, "on_each_pair's_order": {"agree": 3, "disagree": 0}, "mean_difference": 0.243, "mean_absolute_difference_as_percent_of_the_mean_size": 6.2, "mean_absolute_difference_in_changes_between_members_as_percent_of_their_mean_size": 39.7}, "HSE06-D3 against r²SCAN+rVV10": {"on_each_member's_sign": {"agree": 3, "disagree": 0}, "on_each_pair's_order": {"agree": 3, "disagree": 0}, "mean_difference": 0.147, "mean_absolute_difference_as_percent_of_the_mean_size": 3.7, "mean_absolute_difference_in_changes_between_members_as_percent_of_their_mean_size": 17.2}, "ωB97M-V against r²SCAN+rVV10": {"on_each_member's_sign": {"agree": 3, "disagree": 0}, "on_each_pair's_order": {"agree": 3, "disagree": 0}, "mean_difference": -0.11, "mean_absolute_difference_as_percent_of_the_mean_size": 3.0, "mean_absolute_difference_in_changes_between_members_as_percent_of_their_mean_size": 36.2}}}]}